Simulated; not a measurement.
{"formula": "InHf2(PO4)3", "space_group": "R-3c", "property": "Bader charges", "method": {"name": "r²SCAN, with Bader's analysis of the density", "program": "our DFT code", "known_error": "In our tests on over 100 crystals, our DFT code's and VASP's mean charges of an element differed by 0.01 e in the median, and by about 0.3 e at most, in perchlorates, where our DFT code's match a calculation with all the electrons."}, "notes": ["A Bader charge is not an oxidation state: in a salt it's usually smaller, and in an alloy it also counts how the atoms share the space.", "Our own script averages the atoms' charges, and gives any maximum of the density on a bond between two like atoms of a non-metal or metalloid to those atoms.", "The values leave out spin–orbit coupling.", "The remaining notes are on the crystal's structure and ground state.", "The gap in r²SCAN is typically 20 to 30% too narrow, by our tests."], "structure": {"cell": {"a": 8.69, "c": 24.248}, "sites": [["In", "6b", 0, 0, 0], ["Hf", "12c", 0, 0, 0.1508], ["P", "18e", 0.2855, 0, 0.25], ["O", "36f", 0.0262, 0.2, 0.9014], ["O", "36f", 0.0508, 0.2125, 0.2001]], "relaxed_in": "r²SCAN", "starting_structure": "a guess, made by putting other elements into another crystal's structure, and relaxing or resizing it with learned potentials"}, "values": {"mean_charges_e": {"In": 0.91, "Hf": 2.86, "P": 3.92, "O": -1.53}, "mean_basin_volumes_Å3": {"In": 30.1, "Hf": 9.9, "P": 2.7, "O": 16.7}}, "ground_state": {"method": "r²SCAN", "program": "our DFT code", "energy_above_hull_meV_per_atom": 0, "magnetic_order": "none"}, "notes_on_the_results": {"notes": ["The basins leave out 2% of the cell, where the density is under 0.001 electrons per bohr³."]}, "run_times": {"this_property": ["Our DFT code, r²SCAN single point with Bader charges (36 atoms, 108 k-points): 22 s on 16 vCPUs (AMD EPYC)."]}}